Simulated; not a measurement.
{"formula": "BaB5O7F3", "space_group": "Cmc2_1", "property": "phonon spectrum", "method": {"name": "harmonic phonons by finite displacements in r²SCAN", "program": "The DFT code for the forces and phonopy 4.13 for the dynamical matrices, with our own scripts for the force constants, their interpolation and the sums", "known_error": "In our tests of r²SCAN on insulators without moments, the highest optical frequency at Γ, without any longitudinal shift, was typically 1.3% from the measured one (91 crystals) and the entropy at 298 K 1.2% (62), with nine in ten within about 6 and 4%, but one soft polar mode was 30% too low. Those tests had phonopy's usual interpolation, and not this one, which hasn't been tested against measurement. It's least sure for the softest sound waves, which it can make too stiff or too soft, and so for the displacements, above all in layers, chains or molecules."}, "notes": ["The force constants are from frozen waves at 6 distinct wavevectors, on a superlattice that is at least 13 Å across.", "The LO–TO splitting is from Born charges and ε∞ found by perturbation theory with r²SCAN.", "The optical frequencies at Γ are without the shift of the longitudinal modes.", "The sums over the modes are given whether or not the crystal survives to each temperature, and leave out anharmonicity and thermal expansion.", "An instability between the calculated wavevectors could be missed, as could a weak one to a uniform strain.", "The Debye temperature is that of a Debye spectrum with the same mean frequency, and can lie far from the usual one, which rests on the sound waves.", "Wavevectors q are in the reciprocal axes of the conventional cell.", "The remaining notes are on the crystal's structure and ground state.", "The gap in r²SCAN is typically 20 to 30% too narrow, by our tests."], "values": {"has_imaginary_modes": false, "highest_frequency_cm-1": 1499, "optical_frequencies_at_gamma_cm-1": [35, 66, 77, 83, 86, 88, 109, 117, 128, 128, 142, 143, 155, 160, 161, 169, 176, 198, 204, 226, 241, 276, 276, 284, 301, 303, 307, 315, 319, 327, 330, 382, 402, 412, 422, 422, 450, 463, 495, 496, 499, 524, 539, 552, 558, 558, 577, 582, 590, 605, 637, 659, 675, 675, 677, 697, 700, 710, 713, 742, 757, 786, 796, 797, 801, 824, 861, 865, 956, 960, 962, 989, 997, 999, 1024, 1024, 1042, 1047, 1048, 1059, 1064, 1178, 1191, 1211, 1217, 1315, 1321, 1378, 1392, 1393, 1432, 1442, 1454], "highest_longitudinal_frequency_at_gamma_cm-1": 1478, "frequencies_at_zone_boundary_cm-1": {"q = (0, 0, 1/2)": [26, 26, 57, 57, 84, 84, 86, 86, 103, 103, 119, 119, 143, 143, 155, 155, 158, 158, 184, 184, 196, 196, 231, 231, 260, 260, 279, 279, 303, 303, 323, 323, 327, 327, 394, 394, 406, 406, 455, 455, 495, 495, 498, 498, 518, 518, 539, 539, 592, 592, 594, 594, 623, 623, 652, 652, 679, 679, 697, 697, 699, 699, 750, 750, 789, 789, 798, 798, 857, 857, 928, 928, 952, 952, 993, 993, 1013, 1013, 1043, 1043, 1056, 1056, 1093, 1093, 1202, 1202, 1204, 1204, 1351, 1351, 1392, 1392, 1410, 1410, 1456, 1456], "q = (1, 0, 0)": [27, 34, 39, 56, 62, 75, 86, 86, 90, 111, 122, 133, 134, 136, 136, 154, 158, 164, 167, 168, 195, 202, 229, 240, 275, 276, 284, 303, 305, 306, 318, 321, 325, 327, 382, 399, 412, 422, 422, 451, 464, 498, 498, 498, 526, 540, 550, 557, 559, 576, 583, 592, 605, 637, 660, 667, 675, 684, 686, 708, 714, 715, 758, 759, 793, 798, 799, 804, 831, 866, 869, 953, 967, 969, 983, 995, 1002, 1002, 1039, 1045, 1045, 1047, 1083, 1085, 1198, 1200, 1203, 1225, 1314, 1325, 1372, 1390, 1396, 1425, 1449, 1499], "q = (1, 0, 1/2)": [40, 40, 66, 66, 76, 76, 94, 94, 102, 102, 112, 112, 145, 145, 158, 158, 160, 160, 180, 180, 192, 192, 231, 231, 260, 260, 278, 278, 303, 303, 323, 323, 325, 325, 393, 393, 407, 407, 456, 456, 496, 496, 496, 496, 520, 520, 538, 538, 591, 591, 595, 595, 621, 621, 656, 656, 684, 684, 687, 687, 694, 694, 757, 757, 794, 794, 797, 797, 866, 866, 924, 924, 962, 962, 989, 989, 1002, 1002, 1041, 1041, 1046, 1046, 1078, 1078, 1203, 1203, 1211, 1211, 1352, 1352, 1380, 1380, 1390, 1390, 1474, 1474], "q = (1/2, 1/2, 0)": [48, 57, 63, 74, 74, 81, 86, 91, 100, 107, 109, 116, 137, 142, 145, 153, 164, 166, 171, 180, 180, 181, 229, 231, 263, 266, 294, 295, 306, 310, 319, 320, 331, 333, 392, 393, 404, 405, 452, 453, 475, 478, 511, 511, 526, 526, 540, 540, 569, 570, 598, 598, 616, 617, 666, 671, 680, 680, 689, 697, 717, 720, 758, 765, 792, 792, 802, 808, 826, 828, 920, 937, 964, 964, 989, 995, 1005, 1006, 1024, 1026, 1057, 1076, 1076, 1094, 1174, 1181, 1228, 1229, 1318, 1319, 1392, 1400, 1413, 1431, 1444, 1467], "q = (1/2, 1/2, 1/2)": [58, 58, 67, 67, 72, 72, 91, 91, 102, 102, 117, 117, 142, 142, 146, 146, 165, 165, 176, 176, 198, 198, 235, 235, 261, 261, 271, 271, 308, 308, 324, 324, 330, 330, 392, 392, 413, 413, 444, 444, 487, 487, 498, 498, 531, 531, 546, 546, 573, 573, 603, 603, 621, 621, 659, 659, 679, 679, 688, 688, 698, 698, 758, 758, 793, 793, 800, 800, 859, 859, 920, 920, 963, 963, 991, 991, 1006, 1006, 1035, 1035, 1063, 1063, 1074, 1074, 1183, 1183, 1227, 1227, 1356, 1356, 1373, 1373, 1416, 1416, 1457, 1457]}, "dispersion_cm-1": {"(ζ, 0, 0)": {"ζ = 0": [0, 0, 0, 35, 66, 78, 83, 86, 88, 111, 117, 128, 128, 143, 143, 155, 160, "…", 1392, 1432, 1442, 1454, 1478], "ζ = 1/2*": [35, 36, 52, 69, 71, 75, 90, 97, 105, 108, 116, 120, 137, 139, 148, "…", 1396, 1416, 1426, 1445, 1492], "ζ = 1": [27, 34, 39, 56, 62, 75, 86, 86, 90, 111, 122, 133, 134, 136, 136, 154, "…", 1390, 1396, 1425, 1449, 1499]}, "(0, ζ, 0)": {"ζ = 0": [0, 0, 0, 35, 66, 77, 83, 86, 88, 109, 128, 128, 140, 142, 143, 155, 161, "…", 1392, 1393, 1442, 1444, 1463], "ζ = 1/2*": [22, 25, 51, 57, 77, 81, 81, 89, 93, 106, 107, 132, 134, 136, 140, "…", 1391, 1396, 1436, 1446, 1478], "ζ = 1": [27, 34, 39, 56, 62, 75, 86, 86, 90, 111, 122, 133, 134, 136, 136, 154, "…", 1390, 1396, 1425, 1449, 1499]}, "(0, 0, ζ)": {"ζ = 0": [0, 0, 0, 35, 66, 77, 84, 86, 88, 109, 117, 128, 128, 142, 143, 159, 160, "…", 1392, 1393, 1432, 1454, 1455], "ζ = 1/4*": [14, 28, 42, 50, 72, 77, 86, 89, 91, 111, 111, 127, 134, 146, 148, "…", 1392, 1397, 1425, 1455, 1456], "ζ = 1/2": [26, 26, 57, 57, 84, 84, 85, 85, 103, 103, 119, 119, 143, 143, 155, 155, 158, 158, 184, 184, 196, 196, 231, 231, 260, 260, 279, 279, 303, 303, "…", 1204, 1204, 1351, 1351, 1391, 1391, 1410, 1410, 1456, 1456]}}, "density_of_states": {"bin_width_cm-1": 100, "percent_of_modes": [9, 13, 7, 8, 7, 9, 9, 7, 4, 6, 8, 2, 2, 5, 4]}, "mean_frequency_cm-1": 607, "mean_frequency_by_element_cm-1": {"Ba": 114, "B": 887, "O": 590, "F": 345}, "debye_temperature_of_the_mean_frequency_K": 1165, "widest_gap_cm-1": 75, "branch_groups": [{"branches": 22, "range_cm-1": [0, 206], "kinetic_energy_percent": {"O": 34, "F": 31, "Ba": 27}}, {"branches": 12, "range_cm-1": [226, 333], "kinetic_energy_percent": {"O": 48, "F": 40, "B": 11}}, {"branches": 10, "range_cm-1": [382, 511], "kinetic_energy_percent": {"O": 63, "F": 21, "B": 16}}, {"branches": 18, "range_cm-1": [518, 723], "kinetic_energy_percent": {"O": 47, "B": 37, "F": 15}}, {"branches": 2, "range_cm-1": [742, 768], "kinetic_energy_percent": {"O": 72, "B": 24}}, {"branches": 4, "range_cm-1": [786, 816], "kinetic_energy_percent": {"O": 71, "B": 20}}, {"branches": 6, "range_cm-1": [823, 975], "kinetic_energy_percent": {"O": 47, "B": 44}}, {"branches": 10, "range_cm-1": [983, 1136], "kinetic_energy_percent": {"B": 70, "O": 24}}, {"branches": 4, "range_cm-1": [1171, 1239], "kinetic_energy_percent": {"O": 52, "B": 47}}, {"branches": 8, "range_cm-1": [1314, 1499], "kinetic_energy_percent": {"B": 71, "O": 28}}], "zero_point_energy_meV_per_atom": 112.9, "vibrational_free_energy_meV_per_atom": {"50 K": 113, "100 K": 111, "200 K": 104, "298 K": 92, "600 K": 27, "1000 K": -107}, "vibrational_entropy_J_per_K_mol_atoms": {"50 K": 1.5, "100 K": 4.3, "200 K": 9.6, "298 K": 14.4, "600 K": 26.4, "1000 K": 37.5}, "isochoric_heat_capacity_J_per_K_mol_atoms": {"50 K": 2.6, "100 K": 5.6, "200 K": 10.2, "298 K": 13.9, "600 K": 20.2, "1000 K": 22.9}, "isochoric_specific_heat_at_298_K_J_per_g_K": 0.616, "mean_on_site_force_constant_N_per_m": {"Ba": 138, "B": 589, "O": 453, "F": 204}, "rms_displacement_along_one_axis_at_298_K_Å": {"Ba": 0.099, "B": 0.102, "O": 0.117, "F": 0.151}, "rms_displacement_along_one_axis_at_0_K_Å": {"Ba": 0.037, "B": 0.054, "O": 0.059, "F": 0.07}, "rms_displacement_by_axis_at_298_K_Å": {"Ba": {"a": 0.074, "b": 0.124, "c": 0.092}, "B": {"a": 0.076, "b": 0.133, "c": 0.087}, "O": {"a": 0.075, "b": 0.164, "c": 0.094}, "F": {"a": 0.143, "b": 0.121, "c": 0.182}}}, "structure": {"cell": {"a": 10.194, "b": 9.026, "c": 8.27}, "sites": [["Ba", "4a", 0, 0.2527, 0], ["B", "4a", 0, 0.327, 0.3905], ["B", "8b", 0.1356, 0.1524, 0.5814], ["B", "8b", 0.2294, 0.2633, 0.3262], ["O", "4a", 0, 0.1995, 0.5112], ["O", "8b", 0.1129, 0.3245, 0.2845], ["O", "8b", 0.1579, 0.2224, 0.7368], ["O", "8b", 0.2388, 0.1867, 0.4683], ["F", "4a", 0, 0.4579, 0.4841], ["F", "8b", 0.1301, -0.0032, 0.6017]], "relaxed_in": "r²SCAN", "starting_structure": "a guess, made by putting other elements into another crystal's structure, and relaxing or resizing it with learned potentials"}, "ground_state": {"method": "r²SCAN", "program": "dft", "energy_above_hull_meV_per_atom": 2, "magnetic_order": "none"}, "notes_on_the_results": {"notes": ["For the interpolation, each force constant, apart from the dipoles' part, which is summed by Ewald's method, is shared among its pair's periodic images, with weights that fall as the seventh power of their distance, and the shares are then adjusted to meet Born and Huang's conditions of rotational invariance and zero stress. That leaves the modes at the superlattice's own wavevectors as they were calculated.", "The zone's boundary is listed only where a wave doubles the cell. The softest mode there has 39% of its kinetic energy on Ba, 27% on O, 22% on F and 12% on B, and moves the atoms mostly along b. F moves furthest.", "The dispersion's lines are in the reciprocal axes of the conventional cell, and run from Γ up to the wave that doubles the primitive cell. A point with * is interpolated, which is least sure for the lowest branches, and can make a real mode imaginary, or an imaginary one real. At ζ = 0 the longitudinal modes have their shift for that direction. Only the lowest and the highest modes are listed, and … stands for the rest."]}, "run_times": {"this_property": ["r²SCAN single point (32 atoms, 32 k-points): 27 s on 4 vCPUs (AMD EPYC).", "r²SCAN single point, 229 runs: from 6 s (32 atoms, 32 k-points) to 38 s (64 atoms, 16 k-points) on 16 vCPUs, summing to 57 min.", "r²SCAN DFPT permittivity and Born charges with their ground state (32 atoms, 32 k-points, further k-points of its own for the field's response): 21 s on 16 vCPUs (AMD EPYC).", "phonopy, phonon spectrum and thermal properties from given force constants (32 atoms): 11 s on 4 vCPUs (Intel Xeon).", "phonopy, phonon spectrum and thermal properties from given force constants (32 atoms): 70 s on 1 vCPU (Intel Xeon).", "phonopy, phonon density of states from given force constants (32 atoms): 14 s on 1 vCPU (Intel Xeon).", "phonopy, phonon dispersion from given force constants (32 atoms): 2 s on 1 vCPU (Intel Xeon).", "Together these used 15 vCPU-hours."]}}